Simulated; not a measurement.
{"formula": "YIrSn3", "space_group": "I4mm", "property": "Bader charges", "method": {"name": "r²SCAN, with Bader's analysis of the density", "program": "our DFT code", "known_error": "In our tests on over 100 crystals, our DFT code's and VASP's mean charges of an element differed by 0.01 e in the median, and by about 0.3 e at most, in perchlorates, where our DFT code's match a calculation with all the electrons."}, "notes": ["Sites are numbered by element in the order of the structure's list, and are given only where an element's atoms differ by 0.05 e or more.", "A Bader charge is not an oxidation state: in a salt it's usually smaller, and in an alloy it also counts how the atoms share the space.", "Our own script averages the atoms' charges, and gives any maximum of the density on a bond between two like atoms of a non-metal or metalloid to those atoms.", "Electrons between the atoms, as in an electride, count as an atom's unless the density has a maximum there.", "The values leave out spin–orbit coupling."], "structure": {"cell": {"a": 4.742, "c": 10.924}, "sites": [["Y", "2a", 0, 0, 0], ["Ir", "2a", 0, 0, 0.324], ["Sn", "2a", 0, 0, 0.5544], ["Sn", "4b", 0, 0.5, 0.2287]], "relaxed_in": "r²SCAN", "starting_structure": "a guess, made by putting other elements into a known structure and scaling its cell"}, "values": {"mean_charges_e": {"Y": 1.71, "Ir": -1.53, "Sn": -0.06}, "charges_of_unlike_sites_e": {"Sn1": -0.48, "Sn2": 0.15}, "mean_basin_volumes_Å3": {"Y": 19.2, "Ir": 27.5, "Sn": 25.4}}, "ground_state": {"method": "r²SCAN", "program": "our DFT code", "energy_above_hull_meV_per_atom": 209, "magnetic_order": "none"}, "run_times": {"this_property": ["Our DFT code, r²SCAN single point with Bader charges (5 atoms, 864 k-points): 16 s on 4 vCPUs (AMD EPYC)."]}}